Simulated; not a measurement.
{"formula": "Y3Au2Al3", "space_group": "P-62m", "property": "Bader charges", "method": {"name": "r²SCAN, with Bader's analysis of the density", "program": "our DFT code", "known_error": "In our tests on over 100 crystals, our DFT code's and VASP's mean charges of an element differed by 0.01 e in the median, and by about 0.3 e at most, in perchlorates, where our DFT code's match a calculation with all the electrons."}, "notes": ["A Bader charge is not an oxidation state: in a salt it's usually smaller, and in an alloy it also counts how the atoms share the space.", "Our own script averages the atoms' charges, and gives any maximum of the density on a bond between two like atoms of a non-metal or metalloid to those atoms.", "Electrons between the atoms, as in an electride, count as an atom's unless the density has a maximum there.", "The values leave out spin–orbit coupling."], "structure": {"cell": {"a": 7.278, "c": 3.915}, "sites": [["Y", "3f", 0.3971, 0, 0], ["Au", "2d", "1/3", "2/3", 0.5], ["Al", "3g", 0.77, 0, 0.5]], "relaxed_in": "r²SCAN", "starting_structure": "a guess, made by putting other elements into a known structure and scaling its cell"}, "values": {"mean_charges_e": {"Y": 1.66, "Au": -2.03, "Al": -0.3}, "mean_basin_volumes_Å3": {"Y": 15.9, "Au": 30.2, "Al": 23.8}}, "ground_state": {"method": "r²SCAN", "program": "our DFT code", "energy_above_hull_meV_per_atom": 132, "magnetic_order": "none"}, "run_times": {"this_property": ["Our DFT code, r²SCAN single point with Bader charges (8 atoms, 588 k-points): 23 s on 4 vCPUs (AMD EPYC)."]}}